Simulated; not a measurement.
{"material": "P-3m1 HfTe₂(0001) on R3m GeTe(11-20)", "family": "metals on semiconductors and insulators", "design": {"substrate": "GeTe", "film": "HfTe2", "fit": 1}, "method": "One abrupt interface between two stoichiometric slabs in vacuum, at 0 K, with the film strained to the substrate. Indices are on the axes of each space group's standard setting. Each crystal was relaxed beforehand in r²SCAN+rVV10 in VASP. The learned potential PET-MAD ranked its faces and endings, and with D3 chose the arrangement, and but for magnetic metals and some other magnets set the film's thinning and inner displacements and each slab's far face, which DFT holds as they are. r²SCAN+rVV10 in our DFT code (PAW, 480 eV, dipole correction) relaxed up to 6 Å on each side of the interface, and the same atoms of each slab alone, for up to three pairs of endings. The values are those of the pair with the highest work of separation less the cost of its two cuts, which is the potential's less what the bare slabs gain in DFT. Band edges are those of the unstrained bulk crystals in HSE06, plus any spin–orbit shift, lined up by the atoms' potentials in each slab's middle, and followed to the interface along any field there. The spin–orbit shifts of GeTe are HSE06's own, on that build. They're how far the whole zone's edges move, against the mean potential, when the coupling is turned on.", "check_against_measurements": {"summary": "The barriers were compared with published measurements on 249 pairs, whatever face was measured and with a pair's two barriers related by its measured gap, and were 0.45 eV off for electrons and 0.53 for holes (root mean square), with the largest misses on wide gaps. Their differences between two substrates under one metal beat predicting none, though for electrons only narrowly without the gaps of over 5 eV, but those between two metals on one substrate didn't: they were 0.44 eV off against 0.38, though 70% of those measured at 0.2 eV or more had the right sign. The works were compared with those of 62 pairs, mostly from liquid drops on ceramics or glass and then raised by 28% (the median by which the solid metals' calculated surface energies exceed their liquids' measured surface tensions), and were 0.76 J/m² too high on average, most of all on nitrides, SiC and diamond, and their differences were worse than predicting none (1.04 against 0.54 J/m²). The dipole is unchecked. Where two metals' barriers were calculated to differ by 0.65 eV or more, the measured difference was typically a third of that, so a ranking of metals is the calculation's, and may not hold in real contacts. The 25 electron barriers that were calculated at 0.6 eV or less, with 1.5 eV or more for holes, were 0.5 eV too low on average. About a fifth of the library was added after this comparison: most of its magnets, ordered alloys and semimetals, every crystal of over 24 atoms, and those with Pr, Nd or a noble gas. Eleven electron barriers with those metals, seven of them Cr's, were then 0.77 eV off, or 0.43 without Cr on BN, which was 2.2 eV too low. Three more were stopped unfinished.", "properties": {"electron barrier": {"bar": "missed, with an error in a change of substrate of 0.63 eV, against a bar of 0.40 and 1.31 for predicting no change", "least_change_taken_as_resolved": "0.65 eV"}, "hole barrier": {"bar": "missed, with an error in a change of substrate of 0.80 eV, against a bar of 0.40 and 1.71 for predicting no change", "least_change_taken_as_resolved": "0.8 eV"}}, "failed": {"a barrier's change between two metals on one substrate": "an error of 0.44 eV, against a bar of 0.40 and 0.38 for predicting no change", "work of separation": "an error in a change of 1.04 J/m², against a bar of 0.45 and 0.54 for predicting no change"}}, "known_limit": "Against measurements of liquid metals on crystals with a gap, this method's works of separation did worse than predicting no change. They are those of ideal, clean faces, and can be many times the measured ones, above all on diamond, SiC and nitrides. Our DFT code often warns that a k-mesh, which is shifted off Γ, lacks the crystal's symmetry. For 107 bulk crystals with that warning, the HSE06 gaps were within 0.1 eV of VASP's. Its effect on the slabs is untested.", "warnings": ["Nothing tests how far the two crystals would react in time, or whether this interface could be grown. Other faces, endings or oxygen contents can give very different values."], "caution": "Some of these results are doubtful; see the notes after them.", "substrate": {"formula": "GeTe", "space_group": "R3m", "lattice_lengths_A": [4.177, 4.177, 10.751], "face": "(11-20)", "cells_in_the_ending": 1, "outer_planes_before_relaxing": "GeTe, GeTe at 2.1 Å", "on_the_relaxed_bare_face": "each element's outermost atom lies at a depth of 0.0 Å for Te and 0.2 Å for Ge", "hse06_gap_eV": 0.6, "r2scan_rvv10_gap_without_spin_orbit_coupling_eV": 0.55, "spin_orbit_coupling_included": true, "bare_ionisation_energy_eV": 4.66, "bare_electron_affinity_eV": 4.06}, "film": {"formula": "HfTe2", "space_group": "P-3m1", "lattice_lengths_A": [3.964, 3.964, 6.768], "face": "(0001)", "cells_in_the_ending": 1, "outer_planes_before_relaxing": "Te, Hf at 1.7 Å", "on_the_relaxed_bare_face": "each element's outermost atom lies at a depth of 0.0 Å for Te and 1.8 Å for Hf", "note": "The lattice lengths are the unstrained crystal's, and the bare levels the strained film's.", "bare_work_function_eV": 4.77}, "fit": "10 cells of HfTe₂(0001) on 5 of GeTe(11-20), with [1-210] along [1-102], in 129.6 Å² and 170 atoms; the film is strained by −0.1% and −4.6% in the plane and +2.0% along its normal", "values": {"electron_barrier_eV": 0.68, "hole_barrier_eV": -0.07, "work_of_separation_J_per_m2": 0.3, "shortest_distance_across_A": 3.49, "interface_dipole_eV": 0.03}, "standard_errors": {"electron_barrier_eV": 0.2, "hole_barrier_eV": 0.2, "interface_dipole_eV": 0.2}, "definitions": {"electron_barrier_eV": "The substrate's conduction edge less the Fermi level.", "hole_barrier_eV": "The Fermi level less the substrate's valence edge.", "work_of_separation_J_per_m2": "The energy to part the interface into two relaxed slabs, with the film still strained.", "shortest_distance_across_A": "The shortest distance between an atom of the substrate and one of the film.", "interface_dipole_eV": "How far joining raises the film's levels against the substrate's, from where a common vacuum level puts them.", "standard_errors": "Rough allowances for tied endings, a field in a slab, charge in r²SCAN's bands or a semimetal's gap on the k-mesh. They aren't statistical, and leave out the method's own error."}, "search": ["the learned potential PET-MAD, with D3's dispersion, relaxed 32 placings, and has a work of separation of 0.33 J/m² for this one", "GeTe ends, before relaxing and in one cell of its face, in GeTe, GeTe at 2.1 Å", "HfTe₂ ends, before relaxing and in one cell of its face, in Te, Hf at 1.7 Å"], "other_endings": [], "bonding": "shortest distance across 3.49 Å (Te–Ge, the film's atom first); contacts within 1.17 times their covalent radii and 0.7 Å of both atoms' shortest: none", "structure": {"cell_A": [[4.6, 6.002, 0.0], [-12.397, 12.004, 0.0], [0.0, 0.0, 48.0]], "symbols": "Ge Te Ge Te Ge Te Ge Te Ge Te Ge Te Ge Te Ge Te Ge Te Ge Te Ge Te Ge Te Ge Te Ge Te Ge Te Ge Te Ge Te Ge Te Ge Te Ge Te Ge Te Ge Te Ge Te Ge Te Ge Te Ge Te Ge Te Ge Te Ge Te Ge Te Ge Te Ge Te Ge Te Ge Te Ge Te Ge Te Ge Te Ge Te Ge Te Ge Te Ge Te Ge Te Ge Te Ge Te Ge Te Ge Te Ge Te Ge Te Ge Te Ge Te Ge Te Ge Te Ge Te Ge Te Ge Te Te Hf Te Te Hf Te Te Hf Te Te Hf Te Te Hf Te Te Hf Te Te Hf Te Te Hf Te Te Hf Te Te Hf Te Te Hf Te Te Hf Te Te Hf Te Te Hf Te Te Hf Te Te Hf Te Te Hf Te Te Hf Te Te Hf Te Te Hf Te", "substrate_atoms": 110, "positions_from_the_learned_potential_A": [[-8.38, 12.07, 6.93], [-8.57, 8.76, 6.66], [-6.0, 14.94, 8.54], [-10.59, 11.78, 8.73], [-8.16, 12.08, 11.0], [-8.54, 8.8, 10.92], [-5.8, 14.99, 12.99], [-10.54, 11.8, 12.99], [-8.1, 11.99, 15.07], [-8.53, 8.8, 15.07], [-5.8, 14.99, 17.16], [-10.54, 11.8, 17.16], [-8.1, 11.99, 19.25], [-8.53, 8.8, 19.25], [-5.8, 14.99, 21.34], [-10.54, 11.8, 21.34], [-8.14, 12.08, 23.38], [-8.53, 8.81, 23.39], [-5.98, 14.98, 25.74], [-10.59, 11.82, 25.66], [-8.36, 12.15, 27.54], [-8.53, 8.8, 27.59], [-4.34, 6.07, 6.93], [0.07, 8.76, 6.66], [-1.96, 8.94, 8.54], [-1.95, 11.78, 8.73], [-4.13, 6.08, 11.0], [0.1, 8.8, 10.92], [-1.76, 8.99, 12.99], [-1.91, 11.8, 12.99], [-4.06, 5.99, 15.07], [0.11, 8.8, 15.07], [-1.76, 8.99, 17.16], [-1.91, 11.8, 17.16], [-4.06, 5.99, 19.25], [0.11, 8.8, 19.25], [-1.76, 8.99, 21.34], [-1.91, 11.8, 21.34], [-4.12, 6.08, 23.36], [0.11, 8.8, 23.38], [-1.96, 8.96, 25.72], [-1.97, 11.8, 25.63], [-4.32, 6.1, 27.47], [0.06, 8.81, 27.57], [-4.06, 12.07, 6.93], [-4.25, 8.76, 6.66], [-6.28, 8.94, 8.54], [-6.27, 11.78, 8.73], [-3.84, 12.08, 11.0], [-4.22, 8.8, 10.92], [-6.08, 8.99, 12.99], [-6.22, 11.8, 12.99], [-3.78, 11.99, 15.07], [-4.21, 8.8, 15.07], [-6.08, 8.99, 17.16], [-6.22, 11.8, 17.16], [-3.78, 11.99, 19.25], [-4.21, 8.8, 19.25], [-6.08, 8.99, 21.34], [-6.22, 11.8, 21.34], [-3.83, 12.08, 23.37], [-4.21, 8.81, 23.38], [-6.27, 8.96, 25.74], [-6.3, 11.8, 25.66], [-4.04, 12.12, 27.51], [-4.22, 8.79, 27.59], [4.3, 6.07, 6.93], [-8.29, 14.76, 6.66], [2.08, 2.94, 8.54], [2.08, 5.78, 8.73], [4.51, 6.08, 11.0], [-8.25, 14.8, 10.92], [2.28, 2.99, 12.99], [2.13, 5.79, 12.99], [4.58, 5.99, 15.07], [-8.24, 14.8, 15.07], [2.28, 2.99, 17.16], [2.13, 5.79, 17.16], [4.58, 5.99, 19.25], [-8.24, 14.8, 19.25], [2.28, 2.99, 21.34], [2.13, 5.79, 21.34], [-0.07, 0.08, 23.37], [-8.25, 14.81, 23.4], [2.09, 2.99, 25.72], [2.11, 5.82, 25.64], [4.31, 6.14, 27.5], [-8.28, 14.83, 27.57], [-0.02, 6.07, 6.93], [-0.21, 2.76, 6.66], [-2.24, 2.94, 8.54], [-2.24, 5.78, 8.73], [0.19, 6.08, 11.0], [-0.18, 2.79, 10.92], [-2.04, 2.99, 12.99], [-2.19, 5.79, 12.99], [0.26, 5.99, 15.07], [-0.17, 2.79, 15.07], [-2.04, 2.99, 17.16], [-2.19, 5.79, 17.16], [0.26, 5.99, 19.25], [-0.17, 2.79, 19.25], [-2.04, 2.99, 21.34], [-2.19, 5.79, 21.34], [0.2, 6.08, 23.36], [-0.18, 2.8, 23.39], [-2.25, 2.98, 25.71], [-2.22, 5.81, 25.61], [-0.01, 6.11, 27.46], [-0.24, 2.83, 27.56], [-5.63, 11.55, 41.34], [-5.41, 13.76, 39.55], [-7.48, 12.98, 37.76], [-5.71, 11.59, 34.45], [-5.5, 13.8, 32.65], [-7.57, 13.0, 30.87], [-0.21, 7.35, 41.34], [0.01, 9.56, 39.55], [-2.06, 8.78, 37.76], [-0.3, 7.41, 34.45], [-0.06, 9.6, 32.64], [-2.14, 8.83, 30.86], [-4.07, 7.95, 41.34], [-3.85, 10.16, 39.55], [-5.92, 9.38, 37.76], [-4.16, 7.99, 34.44], [-3.94, 10.19, 32.65], [-6.03, 9.43, 30.86], [-7.93, 8.55, 41.34], [-7.71, 10.76, 39.55], [-9.78, 9.98, 37.76], [-8.02, 8.57, 34.45], [-7.81, 10.79, 32.68], [-9.9, 10.03, 30.88], [1.35, 3.75, 41.34], [1.57, 5.96, 39.55], [-0.5, 5.18, 37.76], [1.27, 3.8, 34.46], [1.49, 6.02, 32.67], [-0.58, 5.23, 30.86], [-2.51, 4.35, 41.34], [-2.29, 6.56, 39.55], [-4.36, 5.78, 37.76], [-2.59, 4.4, 34.44], [-2.36, 6.62, 32.65], [-4.44, 5.82, 30.84], [-1.77, 10.95, 41.34], [-6.15, 7.16, 39.55], [-3.62, 12.38, 37.76], [-1.85, 10.99, 34.43], [-6.23, 7.21, 32.64], [-3.71, 12.41, 30.84], [-9.49, 12.15, 41.34], [-9.27, 14.36, 39.55], [1.06, 1.58, 37.76], [-9.57, 12.2, 34.47], [-9.35, 14.41, 32.67], [0.99, 1.6, 30.88], [3.65, 6.75, 41.34], [-0.73, 2.96, 39.55], [1.8, 8.18, 37.76], [3.56, 6.81, 34.47], [-0.8, 3.01, 32.66], [1.74, 8.22, 30.87], [-7.19, 15.15, 41.34], [-11.57, 11.36, 39.55], [3.36, 4.58, 37.76], [-7.27, 15.18, 34.46], [-11.66, 11.41, 32.69], [3.26, 4.63, 30.88]], "relaxed_positions_A": [[-8.38, 12.07, 6.93], [-8.57, 8.76, 6.66], [-6.0, 14.94, 8.54], [-10.59, 11.78, 8.73], [-8.16, 12.08, 11.0], [-8.54, 8.8, 10.92], [-5.8, 14.99, 12.99], [-10.54, 11.8, 12.99], [-8.1, 11.99, 15.07], [-8.53, 8.8, 15.07], [-5.8, 14.99, 17.16], [-10.54, 11.8, 17.16], [-8.1, 11.99, 19.25], [-8.53, 8.8, 19.25], [-5.8, 14.99, 21.34], [-10.54, 11.8, 21.34], [-8.17, 12.09, 23.32], [-8.55, 8.8, 23.41], [-6.01, 14.96, 25.7], [-10.62, 11.82, 25.6], [-8.41, 12.15, 27.44], [-8.57, 8.78, 27.56], [-4.34, 6.07, 6.93], [0.07, 8.76, 6.66], [-1.96, 8.94, 8.54], [-1.95, 11.78, 8.73], [-4.13, 6.08, 11.0], [0.1, 8.8, 10.92], [-1.76, 8.99, 12.99], [-1.91, 11.8, 12.99], [-4.06, 5.99, 15.07], [0.11, 8.8, 15.07], [-1.76, 8.99, 17.16], [-1.91, 11.8, 17.16], [-4.06, 5.99, 19.25], [0.11, 8.8, 19.25], [-1.76, 8.99, 21.34], [-1.91, 11.8, 21.34], [-4.14, 6.09, 23.31], [0.09, 8.8, 23.4], [-1.99, 8.95, 25.68], [-2.0, 11.81, 25.57], [-4.36, 6.1, 27.37], [0.03, 8.81, 27.54], [-4.06, 12.07, 6.93], [-4.25, 8.76, 6.66], [-6.28, 8.94, 8.54], [-6.27, 11.78, 8.73], [-3.84, 12.08, 11.0], [-4.22, 8.8, 10.92], [-6.08, 8.99, 12.99], [-6.22, 11.8, 12.99], [-3.78, 11.99, 15.07], [-4.21, 8.8, 15.07], [-6.08, 8.99, 17.16], [-6.22, 11.8, 17.16], [-3.78, 11.99, 19.25], [-4.21, 8.8, 19.25], [-6.08, 8.99, 21.34], [-6.22, 11.8, 21.34], [-3.86, 12.09, 23.31], [-4.23, 8.8, 23.4], [-6.3, 8.94, 25.7], [-6.33, 11.81, 25.6], [-4.08, 12.12, 27.41], [-4.26, 8.77, 27.56], [4.3, 6.07, 6.93], [-8.29, 14.76, 6.66], [2.08, 2.94, 8.54], [2.08, 5.78, 8.73], [4.51, 6.08, 11.0], [-8.25, 14.8, 10.92], [2.28, 2.99, 12.99], [2.13, 5.79, 12.99], [4.58, 5.99, 15.07], [-8.24, 14.8, 15.07], [2.28, 2.99, 17.16], [2.13, 5.79, 17.16], [4.58, 5.99, 19.25], [-8.24, 14.8, 19.25], [2.28, 2.99, 21.34], [2.13, 5.79, 21.34], [-0.1, 0.09, 23.32], [-8.27, 14.8, 23.41], [2.08, 2.97, 25.67], [2.09, 5.83, 25.57], [4.28, 6.16, 27.42], [-8.31, 14.83, 27.55], [-0.02, 6.07, 6.93], [-0.21, 2.76, 6.66], [-2.24, 2.94, 8.54], [-2.24, 5.78, 8.73], [0.19, 6.08, 11.0], [-0.18, 2.79, 10.92], [-2.04, 2.99, 12.99], [-2.19, 5.79, 12.99], [0.26, 5.99, 15.07], [-0.17, 2.79, 15.07], [-2.04, 2.99, 17.16], [-2.19, 5.79, 17.16], [0.26, 5.99, 19.25], [-0.17, 2.79, 19.25], [-2.04, 2.99, 21.34], [-2.19, 5.79, 21.34], [0.18, 6.09, 23.31], [-0.19, 2.8, 23.4], [-2.26, 2.97, 25.66], [-2.24, 5.82, 25.55], [-0.03, 6.13, 27.38], [-0.27, 2.84, 27.54], [-5.64, 11.55, 41.31], [-5.41, 13.76, 39.52], [-7.49, 12.98, 37.73], [-5.71, 11.59, 34.46], [-5.49, 13.8, 32.67], [-7.56, 13.0, 30.89], [-0.22, 7.35, 41.31], [0.0, 9.55, 39.52], [-2.07, 8.78, 37.73], [-0.3, 7.4, 34.45], [-0.06, 9.6, 32.66], [-2.14, 8.82, 30.87], [-4.08, 7.95, 41.31], [-3.85, 10.15, 39.52], [-5.93, 9.38, 37.73], [-4.16, 7.98, 34.44], [-3.93, 10.2, 32.66], [-6.02, 9.43, 30.88], [-7.94, 8.55, 41.31], [-7.71, 10.75, 39.52], [-9.79, 9.98, 37.73], [-8.01, 8.57, 34.46], [-7.8, 10.79, 32.69], [-9.88, 10.03, 30.9], [1.34, 3.74, 41.31], [1.56, 5.95, 39.52], [-0.51, 5.18, 37.73], [1.27, 3.79, 34.47], [1.5, 6.01, 32.68], [-0.57, 5.21, 30.87], [-2.52, 4.34, 41.31], [-2.3, 6.55, 39.52], [-4.37, 5.78, 37.73], [-2.59, 4.4, 34.44], [-2.36, 6.61, 32.65], [-4.44, 5.81, 30.85], [-1.78, 10.95, 41.31], [-6.16, 7.15, 39.52], [-3.63, 12.38, 37.73], [-1.85, 11.0, 34.44], [-6.23, 7.21, 32.65], [-3.71, 12.41, 30.87], [-9.5, 12.15, 41.31], [-9.27, 14.36, 39.52], [1.05, 1.57, 37.73], [-9.57, 12.19, 34.48], [-9.34, 14.4, 32.69], [1.0, 1.6, 30.9], [3.64, 6.75, 41.31], [-0.74, 2.95, 39.52], [1.79, 8.18, 37.73], [3.56, 6.8, 34.48], [-0.8, 3.0, 32.68], [1.74, 8.21, 30.89], [-7.19, 15.15, 41.31], [-11.57, 11.36, 39.52], [3.35, 4.58, 37.73], [-7.27, 15.18, 34.47], [-11.65, 11.4, 32.7], [3.28, 4.62, 30.9]], "largest_force_eV_per_A": 0.014}, "notes_on_the_results": {"warnings": ["The Fermi level has reached r²SCAN's own valence band, whose carriers hold it back, so the barriers are less sure. The edges are read just behind the relaxed atoms.", "A negative barrier's size isn't reliable, since the edges were corrected after the charge had settled, and the k-mesh misses the band's extremum. It means that there is little or no barrier, and that the other is about the gap.", "HfTe₂ has few states at its Fermi level, which its faces, strain or doping can therefore move, and it's calculated without spin–orbit coupling.", "The comparison with measurements had no search of the whole zone, and took every spin–orbit shift from r²SCAN, so it doesn't test how the edges of GeTe are found here."]}, "run_times": ["structure search with the learned potential PET-MAD and D3 (170 atoms): 373 s on 16 vCPUs (AMD EPYC).", "r²SCAN+rVV10 potentials and edges of a bulk crystal in our DFT code (2 atoms): 11 s on 16 vCPUs (AMD EPYC).", "HSE06 band edges of a bulk crystal in our DFT code (2 atoms): 11 s on 16 vCPUs (AMD EPYC).", "r²SCAN+rVV10 relaxation of a slab in our DFT code, 3 runs (60 to 170 atoms): 35 to 1,074 s each on 16 vCPUs (AMD EPYC).", "r²SCAN+rVV10 single point of a slab in our DFT code (170 atoms): 405 s on 60 vCPUs (Intel Xeon).", "r²SCAN+rVV10 single point of a slab in our DFT code, 2 runs (60 to 110 atoms): 80 to 198 s each on 16 vCPUs (AMD EPYC).", "HSE06 band edges of GeTe, at listed points and over the zone, in our DFT code (2 atoms): 11 s on 16 vCPUs (AMD EPYC).", "HSE06 band edges of GeTe over the zone, without and with spin–orbit coupling, each started from r²SCAN, in our DFT code (2 atoms): 110 s on 16 vCPUs (Intel Xeon)."]}